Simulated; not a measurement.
{"formula": "RbGdBeF6", "space_group": "P2_1/m", "property": "magnetic ordering temperature, exchange couplings and magnons", "method": {"name": "r²SCAN fit to collinear orders' energies, with a classical Monte Carlo", "program": "The DFT code and UppASD 6.0.2", "known_error": "Our tests had too few crystals with such spins to give its error."}, "notes": ["These values belong to the calculated collinear order, which may well not be the real one, and another order would have others.", "The couplings are from the energies of collinear orders, with the relaxed crystal held. 17 runs were made, in cells of up to 36 atoms. The k-meshes have 18 to 36 points.", "The Curie–Weiss temperature is much rougher than an ordering temperature, and can have the wrong sign where couplings compete.", "A coupling's neighbours are the number of such pairs that an atom of its first site has, on average.", "With the same couplings, quantum spins S would have mean-field and Curie–Weiss temperatures (S + 1)/S times as large as these classical ones.", "The model leaves out the spins' dipolar energy, which matters where they order at a few kelvin.", "The remaining notes are on the crystal's structure and ground state.", "The gap of a halide in r²SCAN is typically 25 to 35% too narrow, by our tests.", "r²SCAN can choose the wrong magnetic order, or give one to a crystal that really has none."], "caution": "Some of these results are doubtful; see the notes after them.", "values": {"curie_temperature_K": 0.021, "mean_field_temperature_K": 0.077, "curie_weiss_temperature_K": 0.077, "model_keeps_the_order": true, "magnon_bandwidth_meV": 0.013, "mean_spins_with_what_they_induce_μB": {"Gd": 7.0}, "chief_couplings": [{"pair": "Gd–Gd", "distance_Å": 3.83, "neighbours": 2, "J_meV": 0.01}, {"pair": "Gd–Gd", "distance_Å": 5.93, "neighbours": 2, "J_meV": 0.0}, {"pair": "Gd–Gd", "distance_Å": 6.08, "neighbours": 2, "J_meV": 0.0}, {"pair": "Gd–Gd", "distance_Å": 6.12, "neighbours": 2, "J_meV": 0.0}, {"pair": "Gd–Gd", "distance_Å": 6.46, "neighbours": 2, "J_meV": 0.0}, {"pair": "Gd–Gd", "distance_Å": 7.17, "neighbours": 2, "J_meV": 0.0}]}, "structure": {"cell": {"a": 6.457, "b": 5.927, "c": 7.236, "beta": 113.41}, "sites": [["Rb", "2e", 0.0815, 0.25, 0.218], ["Gd", "2e", 0.3896, 0.25, 0.8195], ["Be", "2e", 0.7673, 0.25, 0.5341], ["F", "2e", 0.5652, 0.25, 0.5949], ["F", "2e", 0.9901, 0.25, 0.7273], ["F", "4f", 0.2372, 0.5391, 0.5945], ["F", "4f", 0.3185, 0.5018, 0.0305]], "relaxed_in": "r²SCAN", "starting_structure": "a guess, made by putting other elements into another crystal's structure, and relaxing or resizing it with learned potentials"}, "ground_state": {"method": "r²SCAN", "program": "dft", "energy_above_hull_meV_per_atom": 0, "magnetic_order": "ferromagnetic", "kind_of_order_is_decided_in_this_method": false}, "notes_on_the_results": {"notes": ["They are fitted to E = −Σ J e·e over pairs of unit vectors, so a positive J favours parallel spins. There are 7 couplings, out to 7.2 Å, which take in those of longer bonds. Of the couplings, 1 is too small to tell from none, and taken as none. The fit misses the energies by 0.00 meV per spin, where those energies span 0.02 meV per spin.", "All of one atom's couplings add up to: Gd +0.02 meV.", "In the model this order is stable against every small turn, so no spiral, canting or other order lies lower.", "The magnons are from linear spin-wave theory without anisotropy, and some spins twist almost freely, at least in one direction, so no stiffness is given for the long waves.", "The remaining notes are on the crystal's structure and ground state.", "The magnetic order is undecided, since the lowest states are too close to rank with confidence.", "The gap depends on the order: in r²SCAN and on the same k-points, another state, with opposed spins and no net moment, has a gap that is 0.07 eV wider."]}, "run_times": {"this_property": ["r²SCAN single point, 2 runs (18 atoms, 36 k-points, spin-polarised): 34 to 51 s each on 4 vCPUs (Intel Xeon).", "r²SCAN single point, 15 runs (36 atoms, spin-polarised): from 7 s (18 k-points) to 34 s (24 k-points) on 16 vCPUs (Intel Xeon), summing to 4.8 min.", "UppASD, classical Heisenberg Monte Carlo temperature scan with the model's ground state and spin waves (2 spins and 12 couplings per cell, supercells of some thousands of spins): 13 s on 16 vCPUs (Intel Xeon).", "Together these used 86 vCPU-minutes."]}}